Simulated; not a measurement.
{"series": "Diffusion of the Si interstitial along interfaces of TiSi2 (C54)", "what_changes": "the liner or cap", "about": "These values are gathered from the members' own records, and the series may have further members that aren't given here. A pair of members is compared in the methods that have both. The methods disagree on it if two put it in opposite orders, each by more than any stated margin, and it's otherwise too close to tell if one is within that margin. Signs are counted likewise. A percentage is null where the mean size is within the margin. Agreement between methods doesn't show that they're right.", "quantities": [{"quantity": "migration barrier in the easiest direction, in eV"}, {"quantity": "segregation energy of the lowest state, in eV (negative where it's bound)", "methods_and_checks": [{"for": ["coherent interface of C54 TiSi2(001) with O-terminated α-quartz SiO2(0001)", "coincidence interface of C54 TiSi2(001) with N-terminated TiN(111)", "coincidence interface of C54 TiSi2(001) with N-terminated wurtzite AlN(000-1)", "coincidence interface of C54 TiSi2(001) with Ru(0001)", "coincidence interface of C54 TiSi2(001) with Si-terminated 3C-SiC(111)", "coincidence interface of C54 TiSi2(001) with Ti-terminated TiN(111)", "coincidence interface of C54 TiSi2(001) with bcc Ta(110)"], "about": "r²SCAN forms and saddles in the DFT code, from a learned potential's search, with the other methods as single points on those structures, scaled to their own lattices. They're at 0 K, with one defect in a small periodic cell. Each migration barrier counts from the lowest state in its own cell, so an interface that binds the mover can have a higher one than the crystal and still carry more. A migration barrier leaves out the cost of forming the defect. Antisites weren't sought beside a guest, while one of the host's own defects stands for any small group that was found with that atom less or more. Guests weren't tried inside the liner or cap. This sort missed its lab check, of activation energies along wires' interfaces. Differences between liners or caps were off by 0.39 eV, or 128% of their measured size. Real liners and caps are often amorphous, and ours are crystals."}, {"for": ["coincidence interface of C54 TiSi2(001) with hcp Co(0001)"], "about": "Each migration barrier counts from the lowest state in its own cell, so an interface that binds the mover can have a higher one than the crystal and still carry more. A migration barrier leaves out the cost of forming the defect. Antisites weren't sought beside a guest, while one of the host's own defects stands for any small group that was found with that atom less or more. Guests weren't tried inside the liner or cap. This sort missed its lab check, of activation energies along wires' interfaces. Differences between liners or caps were off by 0.39 eV, or 128% of their measured size. Real liners and caps are often amorphous, and ours are crystals."}, {"for": ["coincidence interface of C54 TiSi2(001) with two sheets of graphene"], "about": "r²SCAN+rVV10 forms and saddles in the DFT code, from a learned potential's search, with the other methods as single points on those structures, scaled to their own lattices. They're at 0 K, with one defect in a small periodic cell. Each migration barrier counts from the lowest state in its own cell, so an interface that binds the mover can have a higher one than the crystal and still carry more. A migration barrier leaves out the cost of forming the defect. Antisites weren't sought beside a guest, while one of the host's own defects stands for any small group that was found with that atom less or more. Guests weren't tried inside the liner or cap. This sort missed its lab check, of activation energies along wires' interfaces. Differences between liners or caps were off by 0.39 eV, or 128% of their measured size. Real liners and caps are often amorphous, and ours are crystals."}], "members": [{"member": "coherent interface of C54 TiSi2(001) with O-terminated α-quartz SiO2(0001)", "note": "For the Si interstitial, at the interface: the host can rebuild around it into a structure that is 0.07 eV lower in r²SCAN, at the relaxations' settings. That was set aside, so its forms here are only metastable, and a route through rebuilt ones might have a lower top.", "r²SCAN": -1.57, "PBEsol": -1.63}, {"member": "coincidence interface of C54 TiSi2(001) with N-terminated TiN(111)", "note": "The clean interface already has Ti on a site of the crystal's Si (0.5 Å from the plane) and Si on sites of the crystal's Ti (2.7 to 3.0 Å from the plane). Sites here are named by their atoms in the clean cell. So a guest or vacancy in such an atom's place is really on the other sublattice, and its binding includes that antisite's removal, while the other element in its place restores the crystal's order.", "r²SCAN": -2.02, "PBEsol": -2.14}, {"member": "coincidence interface of C54 TiSi2(001) with N-terminated wurtzite AlN(000-1)", "note": "Unlike atoms of the wire have changed places beside the clean interface, so some may lie on the other element's sites. Sites here are named by their atoms in the clean cell. So a guest or vacancy in such an atom's place is really on the other sublattice, and its binding includes that antisite's removal, while the other element in its place restores the crystal's order.", "r²SCAN": -2.94, "PBEsol": -2.89}, {"member": "coincidence interface of C54 TiSi2(001) with Ru(0001)", "r²SCAN": -0.37, "PBEsol": -0.36}, {"member": "coincidence interface of C54 TiSi2(001) with Si-terminated 3C-SiC(111)", "note": "For the Si interstitial, at the interface: in this narrow cell its displaced atoms can form a row that closes on its own image, which is no lone defect. Such forms were set aside, with the hops whose proposed paths pass them, though one such form lies 0.41 eV lower in r²SCAN, at the relaxations' settings. The clean interface already has Ti on a site of the crystal's Si (0.8 Å from the plane) and Si on a site of the crystal's Ti (1.4 Å from the plane). Sites here are named by their atoms in the clean cell. So a guest or vacancy in such an atom's place is really on the other sublattice, and its binding includes that antisite's removal, while the other element in its place restores the crystal's order.", "r²SCAN": -0.7, "PBEsol": -0.51}, {"member": "coincidence interface of C54 TiSi2(001) with Ti-terminated TiN(111)", "note": "For the Si interstitial, at the interface: in r²SCAN and RPBE, the cell without the defect is magnetic, which may be an artefact. For the Si interstitial, at the interface: the final single point at its lowest form is magnetic, which lowers it by 0.14 eV in r²SCAN, and it wasn't relaxed in that state. For the Si interstitial, at the interface: the final single point at its highest point along [110] is magnetic, which lowers it by 0.21 eV in r²SCAN, and it wasn't relaxed in that state. For the Si interstitial, at the interface: its highest hop along [110] moves 7 atoms at once, by 10.8 Å in all, in a cell only 12.6 Å wide, so its barrier may depend on that width.", "r²SCAN": -2.37, "PBEsol": -2.38}, {"member": "coincidence interface of C54 TiSi2(001) with bcc Ta(110)", "note": "For the Si interstitial, at the interface: the host can rebuild around it into a structure that is 1.16 eV lower in r²SCAN, at the relaxations' settings. That was set aside, so its forms here are only metastable, and a route through rebuilt ones might have a lower top. For the Si interstitial, at the interface: its highest hop along [110] moves 4 atoms at once, by 6.6 Å in all, in a cell only 8.2 Å wide, so its barrier may depend on that width.", "r²SCAN": -1.77, "PBEsol": -1.89}, {"member": "coincidence interface of C54 TiSi2(001) with hcp Co(0001)"}, {"member": "coincidence interface of C54 TiSi2(001) with two sheets of graphene", "note": "For the Si interstitial, at the interface: in RPBE+D4, the program warns that its dispersion energy at its lowest form may not compare with other structures'. For the Si interstitial, at the interface: in RPBE+D4, the program warns that its dispersion energy at its highest point along the normal to [110] may not compare with other structures'. The clean interface already has Si on a site of the crystal's Ti (2.0 Å from the plane). Sites here are named by their atoms in the clean cell. So a guest or vacancy in such an atom's place is really on the other sublattice, and its binding includes that antisite's removal, while the other element in its place restores the crystal's order.", "r²SCAN+rVV10": -1.61, "rev-vdW-DF2": -1.66}]}, {"quantity": "migration barrier in the easiest direction less the perfect crystal's, in eV"}, {"quantity": "activation energy of that mover's dilute flux in the easiest direction less the perfect crystal's, in eV (with the segregation energy counted)"}]}